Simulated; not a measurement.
{"film": "amorphous Al–Sn–Zn oxide (Al:Sn:Zn = 1:2:4)", "defect": "an oxygen vacancy", "series": "Oxygen vacancies in amorphous Al–Sn–Zn oxide (Al:Sn:Zn = 1:2:4), from site to site", "method": "Plane-wave PAW DFT in our DFT code, at the one k-point (¼, ¼, ¼) and at the film's own fixed lattice. r²SCAN found the structures, with the middle of a smooth cutoff at 330 eV in the searches and then at 540 eV. HSE06, DD-PBE0 and HISS are single points at those structures, at 510 eV. DD-PBE0 has 1/ε∞ = 0.287 of exact exchange, by the film's calculated ε∞, and HISS is a double range-separated hybrid. An even number of electrons was relaxed without spin, and then tested for a lower magnetic state in r²SCAN, but in the hybrids only at saddles with a narrow gap. \"HSE06, relaxed\" is no single point, but has each structure converged again in HSE06. At each charge DFT relaxed starting structures about the site, and for a full shell that stayed there a learned potential proposed more. The lowest form at the site was taken, which needn't be the lowest in the cell. Where hops were searched, it then settled, step by step, into any lower minimum that it reaches with its electrons kept, either over less than 0.2 eV or, if that minimum is no hop away, by a way no higher than its lowest hop. Values are for the settled form unless they say otherwise. A vacancy lies at that O site of the perfect film which is left over when all O are matched to those by the least movement, so it can move while trapped electrons stay on some of the same metals. An ionised one often settles at another site, and its main level then includes that move. Annealing, which wasn't done, would let an ionised one find lower sites and the glass close up further about it, and so raise its levels. Where no other start held two electrons, some moved metals or an O by 1 to 3 Å to make room for them, and how fast such a form arises is unknown. A hop moves an O or H by over 1.5 Å to another site, or changes what an H is bonded to. It keeps any trapped electrons at every minimum and saddle on its way, and in r²SCAN has a barrier back of at least 0.15 eV. Its barrier is r²SCAN's highest saddle over the start, with no zero-point energy or correction for images. Where it has several, those within 0.1 eV of that one were tested too, and some lower ones, as where its prefactor is large. Its rate adds the waiting time over any of them that lengthens the wait by a quarter or more in some method. An untested one may still be the slowest. A rate is along that one way, and counts no time in any minimum but the start. A hop's end may fall further. A single hop may be undone, so these aren't the activation energies of diffusion. Climbing-image nudged elastic bands (NEBs) ran towards the likeliest neighbouring minima. A saddle was sought at each hump, and any that converged was relaxed down both sides, until saddles, or NEBs with no hump, joined the two ends, or a few rounds had run. The lowest hops found are given, with each sort of end in turn. Rates are from harmonic transition-state theory with quantum modes and no thermal expansion, times Skodje and Truhlar's tunnelling factor for a parabolic barrier. A prefactor is one saddle's rate divided by exp(−barrier/kT), so it includes the zero-point energy, which the barrier leaves out. Every method's rate has r²SCAN's prefactor, in which any other mode within 15 cm⁻¹ of zero counts as 15. The modes are the whole cell's, at the lower cutoff. Structures and charges are r²SCAN's. A metal counts as bonded to O and to H within 2.35 and 2.2 Å for Al, 2.6 and 2.35 Å for Sn and 2.5 and 2.25 Å for Zn. A bond to O is broken or made if it passes that by 0.15 Å on both sides. Coordinates are in Å from the O, the vacant site, the H or the middle of two H.", "film's_making": "The film is modelled by 6 cubic and periodic cells of 165 atoms, with no surface and no hydrogen of their own. They're fully oxidised (Al at +3, Sn at +4, Zn at +2), so no cation dopes them, and they have no carriers. A learned potential cooled each from a melt, at 30 K/ps from 1,900 to 700 K, at no pressure. Its cations began mixed at random, and cells so small can't show whether they would separate. r²SCAN relaxed the cells to zero pressure, though a cube keeps a shear stress, mostly of 1 to 2 GPa, and aged them: it put a vacancy (neutral, and +2) or a proton at each O, or a hydride beside each metal atom, relaxed, undid that and relaxed again, and kept forms that were over 0.04 eV lower with no O–O or metal–metal bond. A wider search can still find lower ones. A sputtered or ALD film isn't made so, and its structure may differ.", "known_errors": "A random sample of defects was repeated, across some tens of amorphous oxides of In or Sn with various other cations. At the same structures, 55 r²SCAN barriers differed in VASP by 0.04 eV (root mean square; 5% of their mean). Against the RPA at the same structures, 227 barriers differed by 14% of their mean in r²SCAN, 8% in HSE06, 7% in DD-PBE0 and 18% in HISS (root mean squares). On average r²SCAN's were 7% lower, and HISS's 7% higher. The following tests are of the same methods in amorphous In–Ga–Zn oxides, and not in this film. At 34 sites r²SCAN's search was repeated with twice the effort and another seed. Of their 50 lowest barriers, 37 stayed within 0.05 eV. The rest moved by a median of 24%, and three several-fold, mostly as the defect began in another form. At the full cutoff and with opposite finite differences, 12 hops' r²SCAN prefactors moved by 0.08 of a decade (root mean square; 20%), but the harmonic approximation itself wasn't tested. Converged again in cells eight times as large, in r²SCAN at the lower cutoff, 61 barriers moved by 0.10 eV (root mean square; 12% of their mean), and most where the defect rearranges the film widely. Nine more had saddles whose filled level lay over r²SCAN's conduction edge or within 0.3 eV of it, and at least four of those ionised. Even with their electrons kept at the defect, the nine fell by 25% on average (17% in HSE06 at those structures), and two by over 75%. ", "lab_check": "Nothing that this method gives for defects in this film has been checked against measurements. Against six measured amorphous oxides with Sn or Mg, HSE06's gaps were on average 31% too narrow, and HISS's and DD-PBE0's 12 and 15% off (root mean squares). What follows is of the same method in oxides of In, Ga and Zn alone. We found no measured barrier or rate that is known to be this defect's, so these values are unchecked. Models of films' anneals and transistors' drift that were built on like calculations have missed their tests against measurements.", "cell": {"atoms": "Al10 Sn20 Zn40 O95", "side_Å": 12.65, "film's_density_g/cm³": 5.56}, "site": "cell 3, site 139 (Sn2Zn), an O that was chosen at random, apart from its cell's others", "charges": [{"charge": "+2", "start": {"vacant_O_site_in_the_perfect_film": {"its_metals_(and_how_many_O_each_has)": "Sn at 1.98 Å (6 O), Sn at 2.00 Å (5 O), Zn at 2.03 Å (6 O)", "Bader_charge_e": -1.27, "electron's_potential_energy_over_the_mean_at_O_eV": -0.45}}, "search": "15 relaxations at neighbouring places, 40 NEBs and 34 saddles", "hops": [{"hop": "the vacancy moves", "saddles_on_the_way": 2, "film's_change": {"furthest_move": "O by 1.87 Å", "move_over_0.5_Å": "2 O, 4 Zn and 1 Sn", "bonds_broken": "1 Sn–O and 3 Zn–O", "bonds_made": "1 Sn–O and 5 Zn–O"}, "saddle": {"its_unstable_mode_moves_most": "O", "moving_O's_metals": "Zn at 1.94 Å (5 O), Sn at 1.99 Å (5 O)", "atoms_within_3.5_Å_of_the_moving_O_xyz": "O 0.00 0.00 0.00; Zn -0.47 -1.70 0.80; Sn 0.21 0.75 -1.83; Sn 1.56 0.19 2.13; O -0.15 -0.82 2.52; O -1.73 1.57 -1.79; O 1.21 2.36 -1.31; O 1.24 -0.76 -2.64; O 0.87 2.05 2.05; O -0.27 -2.94 -0.93; Sn -3.01 0.61 -0.47; Zn 1.06 3.13 0.51; O -2.84 -1.28 -1.44", "imaginary_wavenumber_cm⁻¹": 140}, "end": {"metals_about_the_emptied_site": "Sn2Zn"}, "end_over_the_start_eV": {"r²SCAN": -0.59, "HSE06": -0.7, "DD-PBE0": -0.7, "HISS": -0.65, "HSE06, relaxed": -0.69}, "barrier_eV": {"r²SCAN": 0.28, "HSE06": 0.29, "DD-PBE0": 0.32, "HISS": 0.46, "HSE06, relaxed": 0.28}, "barrier's_range_across_methods": {"eV": 0.18, "percent_of_their_mean": 54}, "zero-point_change_eV": -0.03, "rates": {"100 °C": {"prefactor_THz": 1.6, "log10_of_the_rate_per_second": {"r²SCAN": 8.4, "HSE06": 8.3, "DD-PBE0": 7.9, "HISS": 6.0, "HSE06, relaxed": 8.4}, "range_in_decades": 2.4}, "250 °C": {"prefactor_THz": 1.4, "log10_of_the_rate_per_second": {"r²SCAN": 9.4, "HSE06": 9.4, "DD-PBE0": 9.1, "HISS": 7.7, "HSE06, relaxed": 9.4}, "range_in_decades": 1.7}, "400 °C": {"prefactor_THz": 1.3, "log10_of_the_rate_per_second": {"r²SCAN": 10.0, "HSE06": 10.0, "DD-PBE0": 9.7, "HISS": 8.6, "HSE06, relaxed": 10.0}, "range_in_decades": 1.3}}}, {"hop": "the vacancy moves", "saddles_on_the_way": 2, "film's_change": {"furthest_move": "O by 1.86 Å", "move_over_0.5_Å": "3 O, 4 Zn and 1 Al", "bonds_broken": "1 Al–O and 5 Zn–O", "bonds_made": "2 Al–O, 2 Sn–O and 6 Zn–O"}, "saddle": {"its_unstable_mode_moves_most": "O", "moving_O's_metals": "Al at 1.87 Å (5 O), Zn at 1.90 Å (5 O), Zn at 1.91 Å (4 O)", "atoms_within_3.5_Å_of_the_moving_O_xyz": "O 0.00 0.00 0.00; Al 0.28 -0.52 -1.77; Zn 1.80 0.43 0.45; Zn -1.66 0.00 0.95; O -0.70 1.04 -2.16; O 2.08 -0.75 -1.28; Zn 0.25 -1.74 2.22; Sn -0.92 2.64 -0.77; O -0.52 -2.07 -1.97; O -2.07 1.92 0.74; O 2.15 -1.35 1.56; O 1.97 1.30 2.20; O -1.68 -1.03 2.62; O -3.08 -1.20 0.26", "imaginary_wavenumber_cm⁻¹": 102}, "end": {"metals_about_the_emptied_site": "AlZn3"}, "end_over_the_start_eV": {"r²SCAN": -0.29, "HSE06": -0.25, "DD-PBE0": -0.22, "HISS": -0.04, "HSE06, relaxed": -0.26}, "barrier_eV": {"r²SCAN": 0.38, "HSE06": 0.37, "DD-PBE0": 0.4, "HISS": 0.52, "HSE06, relaxed": 0.37}, "barrier's_range_across_methods": {"eV": 0.14, "percent_of_their_mean": 35}, "zero-point_change_eV": -0.04, "rates": {"100 °C": {"prefactor_THz": 5.2, "log10_of_the_rate_per_second": {"r²SCAN": 7.6, "HSE06": 7.7, "DD-PBE0": 7.4, "HISS": 5.7, "HSE06, relaxed": 7.7}, "range_in_decades": 1.9}, "250 °C": {"prefactor_THz": 4.3, "log10_of_the_rate_per_second": {"r²SCAN": 9.0, "HSE06": 9.0, "DD-PBE0": 8.8, "HISS": 7.7, "HSE06, relaxed": 9.0}, "range_in_decades": 1.4}, "400 °C": {"prefactor_THz": 3.9, "log10_of_the_rate_per_second": {"r²SCAN": 9.7, "HSE06": 9.8, "DD-PBE0": 9.6, "HISS": 8.7, "HSE06, relaxed": 9.8}, "range_in_decades": 1.1}}}, {"hop": "the vacancy moves", "saddles_on_the_way": 2, "at_the_highest": "a rearrangement on the way", "film's_change": {"furthest_move": "O by 2.40 Å", "move_over_0.5_Å": "4 O, 3 Zn and 2 Al", "bonds_broken": "1 Al–O and 5 Zn–O", "bonds_made": "1 Al–O and 6 Zn–O"}, "saddle": {"its_unstable_mode_moves_most": "O", "moving_O's_metals": "Zn at 1.89 Å (4 O), Zn at 1.93 Å (4 O), Zn at 2.16 Å (5 O), Al at 2.21 Å (5 O), Zn at 2.42 Å (5 O)", "atoms_within_3.5_Å_of_the_moving_O_xyz": "O 0.00 0.00 0.00; Zn -1.06 1.55 -0.22; Zn -0.72 -0.80 1.60; Zn 1.42 -0.25 -1.61; Al -1.39 -1.21 -1.22; Zn 1.88 1.21 0.94; O -0.33 -0.29 -2.50; O -2.05 -1.60 0.44; O 2.92 -0.15 -0.10; O 0.91 1.38 2.63; O -1.84 0.86 2.49; O 0.06 2.76 -1.80; O -0.88 3.05 0.96; O -0.75 -2.86 -1.51", "imaginary_wavenumber_cm⁻¹": 123}, "end": {"metals_about_the_emptied_site": "SnZn3"}, "end_over_the_start_eV": {"r²SCAN": 0.48, "HSE06": 0.51, "DD-PBE0": 0.53, "HISS": 0.61, "HSE06, relaxed": 0.51}, "barrier_eV": {"r²SCAN": 0.69, "HSE06": 0.77, "DD-PBE0": 0.8, "HISS": 0.94, "HSE06, relaxed": 0.76}, "barrier's_range_across_methods": {"eV": 0.25, "percent_of_their_mean": 32}, "zero-point_change_eV": -0.05, "rates": {"100 °C": {"prefactor_THz": 6.5, "log10_of_the_rate_per_second": {"r²SCAN": 3.5, "HSE06": 2.4, "DD-PBE0": 2.0, "HISS": 0.1, "HSE06, relaxed": 2.5}, "range_in_decades": 3.4}, "250 °C": {"prefactor_THz": 5.1, "log10_of_the_rate_per_second": {"r²SCAN": 6.0, "HSE06": 5.3, "DD-PBE0": 5.0, "HISS": 3.6, "HSE06, relaxed": 5.3}, "range_in_decades": 2.4}, "400 °C": {"prefactor_THz": 4.5, "log10_of_the_rate_per_second": {"r²SCAN": 7.5, "HSE06": 6.9, "DD-PBE0": 6.6, "HISS": 5.6, "HSE06, relaxed": 6.9}, "range_in_decades": 1.9}}}]}, {"charge": "0", "start": {"vacant_O_site_in_the_perfect_film": {"its_metals_(and_how_many_O_each_has)": "Sn at 1.98 Å (6 O), Sn at 2.00 Å (5 O), Zn at 2.03 Å (6 O)", "Bader_charge_e": -1.27, "electron's_potential_energy_over_the_mean_at_O_eV": -0.45}, "trapped_electrons": {"of_the_highest_filled_level": "Sn with 4 O has 16% (and gains 0.65 e), Sn with 5 O has 12% (and gains 0.51 e)", "closest_of_those_metals": "Sn–Sn at 2.98 Å, against 3.29 in the perfect film"}}, "search": "16 relaxations at neighbouring places, 12 NEBs and 15 saddles", "ionising": "It can give electrons to the conduction band. In r²SCAN the lowest such way found has its top 1.47 eV over the start. That is only an upper bound, and has no rate, since the band lies well over its true edge at this k-point.", "hops": [{"hop": "the vacancy moves", "saddles_on_the_way": 1, "film's_change": {"furthest_move": "O by 2.49 Å", "move_over_0.5_Å": "3 O, 1 Al and 2 Zn", "bonds_broken": "1 Al–O, 1 Sn–O and 5 Zn–O", "bonds_made": "2 Al–O, 2 Sn–O and 4 Zn–O"}, "saddle": {"its_unstable_mode_moves_most": "O", "moving_O's_metals": "Zn at 1.91 Å (5 O), Zn at 1.98 Å (4 O), Sn at 2.15 Å (6 O)", "atoms_within_3.5_Å_of_the_moving_O_xyz": "O 0.00 0.00 0.00; Zn 1.84 -0.34 0.38; Zn -1.61 -0.67 0.94; Sn -0.83 1.76 -0.91; O -0.80 0.12 -2.36; Al 0.32 -1.29 -2.18; O -2.21 1.17 0.72; O 1.98 -1.55 -1.35; O 2.05 0.42 2.24; O 2.04 -2.14 1.45; Al 0.72 1.32 2.97; Sn 2.35 1.75 -1.67; O -0.80 0.51 3.24; Zn 0.21 -2.65 2.22; O 3.38 0.89 -0.10", "imaginary_wavenumber_cm⁻¹": 117}, "end": {"trapped_electrons": {"of_the_highest_filled_level": "Sn with 3 O has 31% (and gains 0.97 e)"}, "metals_about_the_emptied_site": "AlZn3"}, "end_over_the_start_eV": {"r²SCAN": 0.64, "HSE06": 0.7, "DD-PBE0": 0.75, "HISS": 0.87, "HSE06, relaxed": 0.7}, "barrier_eV": {"r²SCAN": 0.99, "HSE06": 1.04, "DD-PBE0": 1.08, "HISS": 1.18, "HSE06, relaxed": 1.03}, "barrier's_range_across_methods": {"eV": 0.19, "percent_of_their_mean": 18}, "zero-point_change_eV": -0.03, "rates": {"100 °C": {"prefactor_THz": 16.0, "log10_of_the_rate_per_second": {"r²SCAN": -0.1, "HSE06": -0.8, "DD-PBE0": -1.4, "HISS": -2.7, "HSE06, relaxed": -0.7}, "range_in_decades": 2.5}, "250 °C": {"prefactor_THz": 15.0, "log10_of_the_rate_per_second": {"r²SCAN": 3.6, "HSE06": 3.1, "DD-PBE0": 2.8, "HISS": 1.8, "HSE06, relaxed": 3.2}, "range_in_decades": 1.8}, "400 °C": {"prefactor_THz": 14.0, "log10_of_the_rate_per_second": {"r²SCAN": 5.7, "HSE06": 5.4, "DD-PBE0": 5.1, "HISS": 4.3, "HSE06, relaxed": 5.4}, "range_in_decades": 1.4}}}], "notes": ["The search went on past any minimum in which its electrons stayed on the same two metals, or in the same lone pair of a Sn, Sb or Ge, and counted that as its own site."]}], "note_on_the_runs": "A run of rough relaxations has up to four, with the time of all and the steps of the longest.", "run_times": ["rough r²SCAN relaxations of a search, in our DFT code, 8 runs (164 atoms): 383 to 820 s each on 4 vCPUs (AMD EPYC, AMD EPYC 9755).", "rough r²SCAN bands, with their saddles and descents, in our DFT code, 52 runs (164 atoms): 187 to 4,295 s each on 4 vCPUs (AMD EPYC, AMD EPYC 9755, Intel Xeon).", "r²SCAN saddle search and single point, in our DFT code, 5 runs (164 atoms): 283 to 510 s each on 8 vCPUs (AMD EPYC 9755, Intel Xeon).", "single points in HSE06, DD-PBE0, HISS, with the search for lower states, in our DFT code, 8 runs (164 atoms): 37 to 76 s each on one H100.", "HSE06 saddle search and single point, in our DFT code, 4 runs (164 atoms): 26 to 30 s each on one H100.", "r²SCAN relaxation and single point, in our DFT code, 4 runs (164 atoms): 159 to 221 s each on 8 vCPUs (AMD EPYC, AMD EPYC 9755).", "HSE06 relaxation and single point, in our DFT code, 4 runs (164 atoms): 21 to 33 s each on one H100.", "the whole cell's rough r²SCAN force constants, by finite differences, in our DFT code, 6 runs (164 atoms): 153 to 167 s each on one H100."]}